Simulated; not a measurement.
{"series": "Competing phases: Ruddlesden–Popper Sr₅M₄O₁₃, stress-free", "what_changes": "M", "about": "These values are gathered from the members' own records, and the series may have further members that aren't given here. A pair of members is compared in the methods that have both. The methods disagree on it if two put it in opposite orders, each by more than any stated margin, and it's otherwise too close to tell if one is within that margin. Signs are counted likewise. A percentage is null where the mean size is within the margin. Agreement between methods doesn't show that they're right.", "quantities": [{"quantity": "its energy over the compounds into which it could split, in meV per formula unit", "methods_and_checks": ["DFT in VASP at 0 K, in small ordered cells, from structures that the learned potential PET-MAD proposed. Each functional has its own relaxations, but for HSE06, which is on the r²SCAN+rVV10 structures. For such cells it has no check against measurements."], "members": [{"member": "Hf", "r²SCAN+rVV10": 109.5, "PBEsol": 61.2, "LDA": 109.8, "HSE06": 43.6}, {"member": "Sn", "r²SCAN+rVV10": -105.9, "PBEsol": -142.9, "LDA": -94.9, "HSE06": -163.1}, {"member": "Ti", "r²SCAN+rVV10": -243.8, "PBEsol": -249.3, "LDA": -237.6, "HSE06": -255.7}, {"member": "Zr", "r²SCAN+rVV10": 128.5, "PBEsol": 69.8, "LDA": 122.3, "HSE06": 55.1}], "agreement": {"margin": 1.5, "all methods": {"on_each_member's_sign": {"agree": 4, "disagree": 0}, "on_each_pair's_order": {"agree": 6, "disagree": 0}}, "PBEsol against r²SCAN+rVV10": {"on_each_member's_sign": {"agree": 4, "disagree": 0}, "on_each_pair's_order": {"agree": 6, "disagree": 0}, "mean_difference": -37.4, "mean_absolute_difference_as_percent_of_the_mean_size": 25.4, "mean_absolute_difference_in_changes_between_members_as_percent_of_their_mean_size": 12.8}, "LDA against r²SCAN+rVV10": {"on_each_member's_sign": {"agree": 4, "disagree": 0}, "on_each_pair's_order": {"agree": 6, "disagree": 0}, "mean_difference": 2.83, "mean_absolute_difference_as_percent_of_the_mean_size": 4.0, "mean_absolute_difference_in_changes_between_members_as_percent_of_their_mean_size": 4.3}, "HSE06 against r²SCAN+rVV10": {"on_each_member's_sign": {"agree": 4, "disagree": 0}, "on_each_pair's_order": {"agree": 6, "disagree": 0}, "mean_difference": -52.1, "mean_absolute_difference_as_percent_of_the_mean_size": 35.5, "mean_absolute_difference_in_changes_between_members_as_percent_of_their_mean_size": 14.5}}}]}